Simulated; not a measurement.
{"material": "F-43m SiC(110) on Fm-3m GeTe(100)", "family": "junctions of semiconductors and insulators", "design": {"substrate": "GeTe Fm-3m", "film": "SiC", "fit": 1}, "method": "One abrupt interface between two stoichiometric slabs in vacuum, at 0 K, with the film strained to the substrate. Indices are on the axes of each space group's standard setting. Each crystal was relaxed beforehand in r²SCAN+rVV10 in VASP. The learned potential PET-MAD ranked its faces and endings, and with D3 chose the arrangement, and but for magnetic metals and some other magnets set the film's thinning and inner displacements and each slab's far face, which DFT holds as they are. r²SCAN+rVV10 in our DFT code (PAW, 480 eV, dipole correction) relaxed up to 6 Å on each side of the interface, and the same atoms of each slab alone, for up to three pairs of endings. The values are those of the pair with the highest work of separation less the cost of its two cuts, which is the potential's less what the bare slabs gain in DFT. Band edges are those of the unstrained bulk crystals in HSE06, plus any spin–orbit shift from r²SCAN in VASP, lined up by the atoms' potentials in each slab's middle, and followed to the interface along any field there.", "check_against_measurements": {"summary": "The valence offsets were compared with published measurements on 103 pairs, whatever face was measured, and the conduction offsets on 40, many of them derived from measured gaps. They were 0.91 and 0.93 eV off (root mean square). Half of the valence offsets were within 0.38 eV, but 19 missed by over 1 eV, and the worst by 3.9 eV. Sorted afterwards, those with a face that is said to be made neutral by a partly filled plane, or with a warning of a field, did no better than predicting no change, and those with a gap of over 6 eV were about 1.2 eV off. The work and the dipole are unchecked. About a fifth of the library was added after this comparison: most of its magnets, ordered alloys and semimetals, every crystal of over 24 atoms, and those with Pr, Nd or a noble gas.", "properties": {"valence offset": {"bar": "missed, with a mean error in a change of 0.92 eV, against a bar of 0.35 and 1.76 for predicting no change", "least_change_taken_as_resolved": "0.95 eV"}, "conduction offset": {"bar": "missed, with a mean error in a change of 0.70 eV, against a bar of 0.35 and 1.42 for predicting no change", "least_change_taken_as_resolved": "0.95 eV"}}}, "known_limit": "Our DFT code often warns that a k-mesh, which is shifted off Γ, lacks the crystal's symmetry. For 107 bulk crystals with that warning, the HSE06 gaps were within 0.1 eV of VASP's. Its effect on the slabs is untested.", "warnings": ["Spin–orbit coupling may close or invert GeTe's gap, which these edges don't allow for, so they may be out by a few tenths of an eV.", "Nothing tests how far the two crystals would react in time, or whether this interface could be grown. Other faces, endings or oxygen contents can give very different values."], "caution": "Some of these results are doubtful; see the notes after them.", "substrate": {"formula": "GeTe", "space_group": "Fm-3m", "lattice_lengths_A": [5.945, 5.945, 5.945], "face": "(100)", "cells_in_the_ending": 1, "outer_planes_before_relaxing": "GeTe, GeTe at 3.0 Å", "on_the_relaxed_bare_face": "each element's outermost atom lies at a depth of 0.0 Å for Te and 0.2 Å for Ge", "hse06_gap_eV": 0.28, "r2scan_rvv10_gap_without_spin_orbit_coupling_eV": 0.12, "spin_orbit_coupling_included": true, "bare_ionisation_energy_eV": 4.32, "bare_electron_affinity_eV": 4.03}, "film": {"formula": "SiC", "space_group": "F-43m", "lattice_lengths_A": [4.35, 4.35, 4.35], "face": "(110)", "cells_in_the_ending": 1, "outer_planes_before_relaxing": "SiC, SiC at 1.5 Å", "on_the_relaxed_bare_face": "each element's outermost atom lies at a depth of 0.0 Å for C and 0.2 Å for Si", "note": "The lattice lengths are the unstrained crystal's, and the bare levels the strained film's.", "hse06_gap_eV": 2.22, "r2scan_rvv10_gap_without_spin_orbit_coupling_eV": 1.68, "spin_orbit_coupling_included": false, "bare_ionisation_energy_eV": 6.68, "bare_electron_affinity_eV": 4.46}, "fit": "4 cells of SiC(110) on 3 of GeTe(100), with [1-10] along [001], in 53.0 Å² and 144 atoms; the film is strained by +2.5% and −3.4% in the plane and −0.5% along its normal", "values": {"valence_offset_eV": -1.43, "conduction_offset_eV": 0.51, "work_of_separation_J_per_m2": 1.47, "shortest_distance_across_A": 2.05, "interface_dipole_eV": 0.93, "alignment": "straddling (type I), with the lower conduction edge in GeTe and the higher valence edge in GeTe"}, "standard_errors": {}, "definitions": {"valence_offset_eV": "The film's valence edge less the substrate's.", "conduction_offset_eV": "The film's conduction edge less the substrate's.", "work_of_separation_J_per_m2": "The energy to part the interface into two relaxed slabs, with the film still strained.", "shortest_distance_across_A": "The shortest distance between an atom of the substrate and one of the film.", "interface_dipole_eV": "How far joining raises the film's levels against the substrate's, from where a common vacuum level puts them."}, "search": ["the learned potential PET-MAD, with D3's dispersion, relaxed 32 placings, and has a work of separation of 1.51 J/m² for this one", "GeTe ends, before relaxing and in one cell of its face, in GeTe, GeTe at 3.0 Å", "SiC ends, before relaxing and in one cell of its face, in SiC, SiC at 1.5 Å"], "other_endings": [], "bonding": "shortest distance across 2.05 Å (C–Ge, the film's atom first); contacts within 1.17 times their covalent radii and 0.7 Å of both atoms' shortest: C–Ge 3.8 per nm² at 2.05–2.12 Å, Si–Ge 5.7 per nm² at 2.48–2.63 Å, Si–Te 3.8 per nm² at 2.67–2.69 Å", "structure": {"cell_A": [[4.204, 4.204, 0.0], [-8.407, 4.204, 0.0], [0.0, 0.0, 53.76]], "symbols": "Ge Te Ge Te Ge Te Ge Te Ge Te Ge Te Ge Te Ge Te Ge Te Ge Te Ge Te Ge Te Ge Te Ge Te Ge Te Ge Te Ge Te Ge Te Ge Te Ge Te Ge Te Ge Te Ge Te Ge Te Si C Si C Si C Si C Si C Si C Si C Si C Si C Si C Si C Si C Si C Si C Si C Si C Si C Si C Si C Si C Si C Si C Si C Si C Si C Si C Si C Si C Si C Si C Si C Si C Si C Si C Si C Si C Si C Si C Si C Si C Si C Si C Si C Si C Si C Si C Si C Si C", "substrate_atoms": 48, "positions_from_the_learned_potential_A": [[-2.1, 6.47, 6.79], [-4.2, 4.08, 6.62], [-4.21, 4.3, 9.45], [-2.1, 6.2, 9.57], [-2.1, 6.31, 12.59], [-4.2, 4.2, 12.59], [-4.2, 4.2, 15.56], [-2.1, 6.31, 15.56], [-2.1, 6.31, 18.54], [-4.2, 4.2, 18.54], [-4.2, 4.2, 21.51], [-2.1, 6.31, 21.51], [-2.03, 6.56, 24.49], [-4.18, 4.18, 24.43], [-4.76, 3.19, 28.43], [-2.3, 5.98, 27.23], [2.1, 2.27, 6.79], [-4.2, 8.29, 6.62], [-0.0, 0.09, 9.45], [-6.3, 6.2, 9.57], [2.1, 2.1, 12.59], [0.0, 0.0, 12.59], [0.0, 0.0, 15.56], [2.1, 2.1, 15.56], [2.1, 2.1, 18.54], [0.0, 0.0, 18.54], [0.0, 0.0, 21.51], [2.1, 2.1, 21.51], [2.11, 2.35, 24.33], [-4.19, 8.36, 24.39], [-3.81, 8.16, 27.85], [-5.76, 5.56, 27.94], [-2.1, 2.27, 6.79], [0.0, 4.08, 6.62], [-0.0, 4.3, 9.45], [-2.1, 2.0, 9.57], [-2.1, 2.1, 12.59], [0.0, 4.2, 12.59], [0.0, 4.2, 15.56], [-2.1, 2.1, 15.56], [-2.1, 2.1, 18.54], [0.0, 4.2, 18.54], [0.0, 4.2, 21.51], [-2.1, 2.1, 21.51], [-2.07, 2.34, 24.35], [-0.02, 4.19, 24.43], [0.88, 3.91, 28.92], [-2.3, 2.28, 28.05], [-0.49, 2.64, 46.89], [-0.06, 4.31, 47.14], [-0.86, 5.11, 45.68], [0.46, 1.69, 45.64], [-0.33, 2.49, 44.08], [-0.08, 4.34, 44.11], [-0.86, 5.11, 42.57], [0.45, 1.7, 42.57], [-0.33, 2.49, 41.04], [-0.08, 4.34, 41.04], [-0.86, 5.11, 39.51], [0.45, 1.71, 39.51], [-0.33, 2.49, 37.98], [-0.08, 4.34, 37.98], [-0.86, 5.11, 36.45], [0.45, 1.71, 36.45], [-0.33, 2.49, 34.93], [-0.08, 4.34, 34.94], [-0.88, 5.13, 33.42], [0.46, 1.7, 33.42], [-0.33, 2.49, 31.9], [-0.07, 4.33, 31.96], [-0.82, 5.09, 30.41], [0.4, 1.75, 30.42], [-5.75, 3.7, 46.89], [-5.31, 5.37, 47.14], [-6.11, 6.16, 45.68], [-4.79, 2.74, 45.64], [-5.59, 3.54, 44.08], [-5.34, 5.39, 44.11], [-6.11, 6.16, 42.57], [-4.81, 2.76, 42.57], [-5.59, 3.54, 41.04], [-5.33, 5.39, 41.04], [-6.11, 6.16, 39.51], [-4.81, 2.76, 39.51], [-5.59, 3.54, 37.98], [-5.33, 5.39, 37.98], [-6.11, 6.16, 36.45], [-4.81, 2.76, 36.45], [-5.59, 3.54, 34.92], [-5.33, 5.38, 34.93], [-6.1, 6.15, 33.4], [-4.83, 2.77, 33.37], [-5.61, 3.54, 31.8], [-5.31, 5.36, 31.83], [-6.23, 6.2, 30.45], [-4.71, 2.72, 30.35], [1.61, 4.75, 46.89], [-2.16, 2.21, 47.14], [-2.96, 3.01, 45.68], [2.56, 3.79, 45.64], [1.77, 4.59, 44.08], [-2.18, 2.24, 44.11], [-2.96, 3.01, 42.57], [2.55, 3.81, 42.57], [1.77, 4.59, 41.04], [-2.18, 2.23, 41.04], [-2.96, 3.01, 39.51], [2.55, 3.81, 39.51], [1.77, 4.59, 37.98], [-2.18, 2.23, 37.98], [-2.96, 3.01, 36.45], [2.55, 3.81, 36.45], [1.77, 4.59, 34.93], [-2.18, 2.24, 34.92], [-2.98, 3.03, 33.4], [2.57, 3.8, 33.41], [1.76, 4.58, 31.91], [-2.16, 2.21, 31.91], [-2.89, 3.08, 30.45], [2.43, 3.79, 30.39], [-3.65, 5.8, 46.89], [-3.21, 7.47, 47.14], [-4.01, 8.26, 45.68], [-2.69, 4.84, 45.64], [-3.49, 5.64, 44.08], [-3.24, 7.49, 44.11], [-4.01, 8.26, 42.57], [-2.71, 4.86, 42.57], [-3.48, 5.64, 41.04], [-3.23, 7.49, 41.04], [-4.01, 8.27, 39.51], [-2.71, 4.86, 39.51], [-3.48, 5.64, 37.98], [-3.23, 7.49, 37.98], [-4.01, 8.27, 36.45], [-2.71, 4.86, 36.45], [-3.49, 5.64, 34.92], [-3.23, 7.49, 34.92], [-4.0, 8.26, 33.37], [-2.72, 4.88, 33.4], [-3.46, 5.64, 31.78], [-3.26, 7.5, 31.78], [-4.17, 8.39, 30.29], [-2.6, 4.84, 30.4]], "relaxed_positions_A": [[-2.1, 6.47, 6.79], [-4.2, 4.08, 6.62], [-4.21, 4.3, 9.45], [-2.1, 6.2, 9.57], [-2.1, 6.31, 12.59], [-4.2, 4.2, 12.59], [-4.2, 4.2, 15.56], [-2.1, 6.31, 15.56], [-2.1, 6.31, 18.54], [-4.2, 4.2, 18.54], [-4.2, 4.2, 21.51], [-2.1, 6.31, 21.51], [-1.81, 6.29, 24.51], [-4.17, 4.17, 24.39], [-4.58, 3.3, 28.06], [-2.26, 5.84, 27.25], [2.1, 2.27, 6.79], [-4.2, 8.29, 6.62], [-0.0, 0.09, 9.45], [-6.3, 6.2, 9.57], [2.1, 2.1, 12.59], [0.0, 0.0, 12.59], [0.0, 0.0, 15.56], [2.1, 2.1, 15.56], [2.1, 2.1, 18.54], [0.0, 0.0, 18.54], [0.0, 0.0, 21.51], [2.1, 2.1, 21.51], [2.37, 2.07, 24.35], [-4.2, 8.4, 24.4], [-3.71, 8.03, 27.53], [-5.88, 5.86, 27.53], [-2.1, 2.27, 6.79], [0.0, 4.08, 6.62], [-0.0, 4.3, 9.45], [-2.1, 2.0, 9.57], [-2.1, 2.1, 12.59], [0.0, 4.2, 12.59], [0.0, 4.2, 15.56], [-2.1, 2.1, 15.56], [-2.1, 2.1, 18.54], [0.0, 4.2, 18.54], [0.0, 4.2, 21.51], [-2.1, 2.1, 21.51], [-1.86, 2.15, 24.44], [0.03, 4.19, 24.46], [0.92, 3.64, 28.77], [-2.13, 2.1, 27.66], [-0.33, 2.63, 46.6], [0.11, 4.3, 46.85], [-0.69, 5.1, 45.39], [0.63, 1.67, 45.35], [-0.17, 2.47, 43.78], [0.08, 4.32, 43.81], [-0.69, 5.09, 42.28], [0.61, 1.69, 42.27], [-0.16, 2.47, 40.75], [0.09, 4.32, 40.75], [-0.69, 5.1, 39.22], [0.61, 1.69, 39.22], [-0.16, 2.47, 37.69], [0.09, 4.32, 37.69], [-0.69, 5.1, 36.16], [0.61, 1.69, 36.16], [-0.16, 2.47, 34.63], [0.09, 4.32, 34.64], [-0.71, 5.11, 33.12], [0.63, 1.68, 33.12], [-0.16, 2.48, 31.62], [0.1, 4.32, 31.65], [-0.66, 5.08, 30.11], [0.59, 1.79, 30.1], [-5.58, 3.68, 46.6], [-5.15, 5.35, 46.85], [-5.95, 6.15, 45.39], [-4.62, 2.72, 45.35], [-5.42, 3.52, 43.78], [-5.17, 5.37, 43.81], [-5.94, 6.14, 42.28], [-4.64, 2.74, 42.27], [-5.42, 3.52, 40.75], [-5.17, 5.37, 40.75], [-5.94, 6.15, 39.22], [-4.64, 2.74, 39.22], [-5.42, 3.52, 37.69], [-5.17, 5.37, 37.69], [-5.94, 6.15, 36.16], [-4.64, 2.74, 36.16], [-5.42, 3.52, 34.61], [-5.16, 5.36, 34.63], [-5.93, 6.13, 33.1], [-4.66, 2.75, 33.06], [-5.42, 3.5, 31.48], [-5.12, 5.33, 31.54], [-6.02, 6.18, 30.2], [-4.53, 2.69, 30.01], [1.78, 4.73, 46.6], [-2.0, 2.2, 46.85], [-2.79, 2.99, 45.39], [2.73, 3.77, 45.35], [1.93, 4.57, 43.78], [-2.02, 2.22, 43.81], [-2.79, 2.99, 42.28], [2.72, 3.79, 42.27], [1.94, 4.57, 40.75], [-2.01, 2.22, 40.75], [-2.79, 3.0, 39.22], [2.72, 3.79, 39.22], [1.94, 4.57, 37.69], [-2.01, 2.22, 37.69], [-2.79, 3.0, 36.16], [2.72, 3.79, 36.16], [1.94, 4.57, 34.63], [-2.02, 2.22, 34.62], [-2.81, 3.01, 33.09], [2.74, 3.77, 33.12], [1.93, 4.57, 31.63], [-1.98, 2.19, 31.6], [-2.72, 3.01, 30.1], [2.58, 3.78, 30.09], [-3.48, 5.78, 46.6], [-3.05, 7.45, 46.85], [-3.84, 8.25, 45.39], [-2.52, 4.83, 45.35], [-3.32, 5.62, 43.78], [-3.07, 7.47, 43.81], [-3.84, 8.25, 42.28], [-2.54, 4.84, 42.27], [-3.32, 5.62, 40.75], [-3.06, 7.47, 40.75], [-3.84, 8.25, 39.22], [-2.54, 4.84, 39.22], [-3.32, 5.62, 37.69], [-3.06, 7.47, 37.69], [-3.84, 8.25, 36.16], [-2.54, 4.84, 36.16], [-3.32, 5.62, 34.62], [-3.06, 7.47, 34.61], [-3.83, 8.24, 33.06], [-2.55, 4.86, 33.08], [-3.28, 5.62, 31.47], [-3.09, 7.49, 31.43], [-4.03, 8.41, 29.96], [-2.43, 4.78, 30.06]], "largest_force_eV_per_A": 0.068}, "notes_on_the_results": {"warnings": ["The joined cell has next to no gap in r²SCAN, so the offsets depend on how the states there are filled.", "The joined cell has rearranged, moving an atom of Ge in GeTe by 1.7 Å, and another search could end elsewhere."]}, "run_times": ["structure search with the learned potential PET-MAD and D3 (144 atoms): 499 s on 16 vCPUs (AMD EPYC).", "r²SCAN+rVV10 potentials and edges of a bulk crystal in our DFT code, 2 runs (2 atoms): 3 to 6 s each on 16 vCPUs (AMD EPYC, Intel Xeon).", "HSE06 band edges of a bulk crystal in our DFT code, 2 runs (2 atoms): 5 to 8 s each on 16 vCPUs (AMD EPYC, Intel Xeon).", "r²SCAN+rVV10 relaxation of a slab in our DFT code, 4 runs (48 to 144 atoms): 57 to 2,339 s each on 16 vCPUs (Intel Xeon).", "r²SCAN+rVV10 single point of a slab in our DFT code, 3 runs (48 to 144 atoms): 82 to 332 s each on 16 vCPUs (Intel Xeon)."]}